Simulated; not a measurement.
{"property": "local vibrational modes of a defect", "host": "hexagonal La₂O₃", "formula": "La2O3", "defect": "N on a site of O paired with Si on a site of La", "symbol": "N_O–Si_La", "charge": "0", "space_group_of_the_host": "P-3m1", "series": ["Local modes of N on a site of O paired with another defect, in hexagonal La₂O₃", "Local modes of N_O–Si_La in hexagonal La₂O₃, by charge", "Local modes of N_O–Si_La(0) across hosts"], "method": "Every value is calculated by DFT, and not measured, in the plane-wave PAW program VASP 6.6.1, and is in the meta-GGA r²SCAN unless it's under another method's name. The cell has 70 sites, on the lattice of r²SCAN in our DFT code, with one mean-value k-point, a cutoff of 500 eV and the PAW files La_GW, N_GW_new, O_GW_new and Si. Each run began with a rough one in PBEsol. The form and spin that it starts from were the lowest at this charge in HSE06, in a search of many sites, shapes and spins in our DFT code, on an earlier build, in which this charge is stable for some Fermi levels. That leaves out states whose carrier spreads into the host's bands. Such a search misses a lower form in about 4% of cases. r²SCAN relaxed that start, and moved each light atom (Si#2 and N#1) by ±0.02 Å along three axes. The other force constants began as the perfect supercell's in r²SCAN, with guessed springs for new bonds. Those that a local mode needs were then calculated, by further moves along it, until at least 95% of it lay along calculated moves. That analysis is by our own code. To compare methods, the screened hybrid HSE06 and the GGAs PBEsol and RPBE were each set to relax the defect in that cell, and to move it there along the highest of those modes, up to three (only the highest of a degenerate set), allowing for a small change in their shape. All keep that one lattice. Each method's own would change its values. There is no dispersion term, spin–orbit coupling, temperature or zero-point expansion of the lattice.", "lab_check": "For modes of heavier atoms, r²SCAN passed a check against 45 measured lines in semiconductors, with none in an oxide. It found no mode for one. Its harmonic values of the rest were 2.0% off on average and 9% at worst, and its changes between defects in one host were 8% off, with the right sign in 269 of the 270 that were over 3%. HSE06 was about 2% off, and PBEsol and RPBE 3 to 4% too low. Over both H and heavier atoms, 45 isotope shifts were 4.6% off. Most of the measured lines were read in abstracts, reviews and tables, and no mode in a gap of the host's bands was among them.", "known_error": "In 95 defects in oxides, nitrides and other crystals with wide gaps, a cell of about twice this size changed local modes by 0.5% on average and 2.6% at most, but for one that relaxed otherwise. A 2×2×2 k-mesh changed those of about 120 defects by 0.2% on average and 3% at most. Harder PAW files at 950 eV changed 115 defects' modes by 0.5% on average and 7% at most. Moving every atom changed three defects' by at most 0.2%. A mode near a band's edge can count as local in one cell and not in another, and one can be missed if it's weakly localised, above all in a gap, or if it lies mostly on a displaced neighbour. Under 1,000 cm⁻¹ HSE06's values, which come from its forces, are now and then rough. ", "definitions": "A local mode here lies outside the perfect crystal's phonon bands (over 1% above their top, or in a gap and 2.5% clear of them), and has at least 30% of its kinetic energy on the light atoms and their neighbours. The defect's other atoms may have modes of their own, which are given apart, and only where they were calculated and lie over 2% above the bands. The point group is that of the atoms within about 3 Å of the defect, to 0.05 Å. Modes that it makes degenerate are given as one, at their mean, since the cell's shape and its k-points can split them, and can lower the point group too. Wavenumbers are harmonic unless they're called anharmonic, and are for each element's commonest isotope. Whether a mode shows in infrared absorption or Raman scattering isn't calculated. A light atom's force constants and own wavenumbers are with every other atom held, along its three principal axes, and aren't lines of a spectrum. Its quartiles are those of the wavenumbers among which its kinetic energy along that axis is shared once all atoms move. Inside the host's bands these are rough, since they rest mostly on the perfect crystal's force constants, and are no sharp lines. A small v is a vacancy.", "structure_in_r²SCAN": {"shape": "One N lies 0.52 Å from a 4-fold site of O, with 1 Si at 1.71 Å, 3 La at 2.49 to 2.64 Å and 5 O at 2.66 to 3.17 Å. One Si lies 0.90 Å from a 7-fold site of La, with 3 O at 1.67 to 1.70 Å, 1 N at 1.71 Å and 1 La at 3.21 Å. Those two atoms are 1.71 Å apart.", "point_group": "C1, but within 0.15 Å of Cs", "atoms_Å": {"N#1": "0.000 0.000 0.000", "Si#2": "1.451 -0.860 -0.271", "O#3": "2.915 -0.120 0.068", "O#4": "1.486 -2.511 0.027", "O#5": "1.540 -0.897 -1.972", "La#6": "-2.239 -0.904 0.614", "La#7": "-0.371 2.396 0.611", "La#8": "-0.469 0.283 -2.580"}, "largest_force_left_eV/Å": 0.01}, "electrons_in_r²SCAN": {"net_spin_μB": 0, "least_gap_within_one_spin_at_the_k_point_eV": 3.6, "energies_of_other_net_spins_above_it_unrelaxed_eV": {"2 μB": 3.7}}, "top_of_the_host's_phonon_bands_in_r²SCAN": "552 cm⁻¹, from the force constants of a perfect cell of 120 sites. Those lack the long-range field of the longest longitudinal optical waves, which may lie higher, or in a gap. Without that field a gap among the optical bands can also close, and a mode in it then isn't listed.", "local_modes": [{"r²SCAN_wavenumber_cm⁻¹": 867, "degeneracy": 1, "lies": "57% above the host's phonon bands", "motion": "It mainly stretches Si#2–N#1.", "shares_of_its_kinetic_energy": {"N#1": 0.64, "Si#2": 0.33}, "moves_for_a_longest_of_1": {"N#1": "-0.84 0.50 0.21", "Si#2": "0.44 -0.26 -0.03", "O#3": "-0.08 -0.02 -0.02", "O#4": "-0.02 0.07 -0.02", "O#5": "0.01 0.00 -0.11"}, "changes_of_bonds_with_those_moves": {"Si#2–O#3": -0.35, "Si#2–O#4": -0.33, "N#1–Si#2": 1.51, "Si#2–La#8": 0.33, "N#1–La#6": -0.63, "N#1–La#7": -0.65, "N#1–O#5": 0.9, "N#1–O#4": 0.78, "N#1–O#3": 0.77}, "direction_of_N#1's_move": "78° from the c axis", "isotopes_in_r²SCAN": [{"change": "³⁰Si in place of ²⁸Si at Si#2", "wavenumber_cm⁻¹": 858, "shift_cm⁻¹": -9.3}, {"change": "¹⁵N in place of ¹⁴N at N#1", "wavenumber_cm⁻¹": 849, "shift_cm⁻¹": -18.0}], "by_method_cm⁻¹": {"r²SCAN": 867, "HSE06": 878, "PBEsol": 845, "RPBE": 848}, "methods'_range_as_%_of_their_mean": 3.8}, {"r²SCAN_wavenumber_cm⁻¹": 788, "degeneracy": 1, "lies": "43% above the host's phonon bands", "shares_of_its_kinetic_energy": {"Si#2": 0.46, "O#3": 0.29, "O#4": 0.22}, "moves_for_a_longest_of_1": {"N#1": "0.01 0.12 0.02", "Si#2": "-0.51 -0.81 -0.04", "O#3": "0.84 0.47 0.25", "O#4": "0.02 0.85 -0.20"}, "changes_of_bonds_with_those_moves": {"Si#2–O#3": 1.81, "Si#2–O#4": -1.65, "N#1–La#7": -0.12, "N#1–O#4": -0.63, "N#1–O#3": 0.82}, "direction_of_Si#2's_move": "88° from the c axis", "isotopes_in_r²SCAN": [{"change": "³⁰Si in place of ²⁸Si at Si#2", "wavenumber_cm⁻¹": 776, "shift_cm⁻¹": -12.0}], "by_method_cm⁻¹": {"r²SCAN": 788, "HSE06": 802, "PBEsol": 764, "RPBE": 765}, "methods'_range_as_%_of_their_mean": 4.9}, {"r²SCAN_wavenumber_cm⁻¹": 765, "degeneracy": 1, "lies": "39% above the host's phonon bands", "shares_of_its_kinetic_energy": {"O#4": 0.34, "O#3": 0.28, "O#5": 0.2, "Si#2": 0.1, "N#1": 0.07}, "moves_for_a_longest_of_1": {"N#1": "-0.42 0.24 0.14", "Si#2": "-0.32 0.24 0.04", "O#3": "0.78 0.38 0.24", "O#4": "0.04 -0.97 0.25", "O#5": "0.08 -0.03 -0.77"}, "changes_of_bonds_with_those_moves": {"Si#2–O#3": 1.07, "Si#2–O#4": 1.23, "Si#2–O#5": 0.84, "N#1–Si#2": 0.1, "Si#2–La#8": -0.26, "N#1–La#6": -0.34, "N#1–La#7": -0.34, "N#1–O#5": 1.06, "N#1–O#4": 1.28, "N#1–O#3": 1.2}, "isotopes_in_r²SCAN": [{"change": "³⁰Si in place of ²⁸Si at Si#2", "wavenumber_cm⁻¹": 762, "shift_cm⁻¹": -2.6}, {"change": "¹⁵N in place of ¹⁴N at N#1", "wavenumber_cm⁻¹": 762, "shift_cm⁻¹": -2.3}], "by_method_cm⁻¹": {"r²SCAN": 765, "HSE06": 776, "PBEsol": 736, "RPBE": 740}, "methods'_range_as_%_of_their_mean": 5.3}, {"r²SCAN_wavenumber_cm⁻¹": 712, "degeneracy": 1, "lies": "29% above the host's phonon bands", "motion": "It mainly stretches O#5–Si#2.", "shares_of_its_kinetic_energy": {"Si#2": 0.42, "O#5": 0.41, "O#4": 0.06, "O#3": 0.04, "N#1": 0.02}, "moves_for_a_longest_of_1": {"N#1": "0.18 -0.10 -0.15", "Si#2": "0.06 -0.07 0.76", "O#3": "-0.27 -0.12 -0.15", "O#4": "-0.02 0.33 -0.15", "O#5": "0.09 -0.03 -1.00"}, "changes_of_bonds_with_those_moves": {"Si#2–O#3": -0.49, "Si#2–O#4": -0.57, "Si#2–O#5": 1.75, "N#1–Si#2": -0.25, "Si#2–La#8": 0.62, "N#1–La#6": 0.16, "N#1–La#7": 0.15, "N#1–O#5": 0.55, "N#1–O#4": -0.47, "N#1–O#3": -0.44}, "direction_of_Si#2's_move": "7° from the c axis", "isotopes_in_r²SCAN": [{"change": "³⁰Si in place of ²⁸Si at Si#2", "wavenumber_cm⁻¹": 702, "shift_cm⁻¹": -9.8}, {"change": "¹⁵N in place of ¹⁴N at N#1", "wavenumber_cm⁻¹": 711, "shift_cm⁻¹": -0.6}, {"change": "¹⁸O in place of ¹⁶O at O#5", "wavenumber_cm⁻¹": 693, "shift_cm⁻¹": -18.5}]}, {"r²SCAN_wavenumber_cm⁻¹": 559, "degeneracy": 1, "lies": "1% above the host's phonon bands, but so near them that the longest longitudinal optical waves, which the cell lacks, may reach it", "shares_of_its_kinetic_energy": {"O#5": 0.39, "N#1": 0.12, "Si#2": 0.09, "O#3": 0.08, "O#4": 0.07}, "moves_for_a_longest_of_1": {"N#1": "-0.20 0.18 0.52", "Si#2": "-0.33 0.16 -0.05", "O#3": "-0.09 -0.39 -0.23", "O#4": "0.34 0.21 -0.14", "O#5": "0.92 -0.38 0.07"}, "changes_of_bonds_with_those_moves": {"Si#2–La#8": -0.28, "N#1–La#6": -0.26, "N#1–La#7": -0.35, "N#1–La#8": 0.46, "N#1–O#5": 1.17, "N#1–O#4": 0.24, "N#1–O#3": 0.11}, "isotopes_in_r²SCAN": [{"change": "³⁰Si in place of ²⁸Si at Si#2", "no_value": "It then mixes with other modes, or no longer counts as local."}, {"change": "¹⁵N in place of ¹⁴N at N#1", "no_value": "It then mixes with other modes, or no longer counts as local."}, {"change": "¹⁸O in place of ¹⁶O at O#5", "no_value": "It then mixes with other modes, or no longer counts as local."}]}], "light_atoms_in_r²SCAN": [{"atom": "Si#2", "neighbours_Å": {"O#3": 1.675, "O#4": 1.678, "O#5": 1.704, "N#1": 1.708, "La#8": 3.213}, "principal_axes": [{"axis": "-0.88 0.47 -0.01", "force_constant_eV/Å²": 39.6, "own_wavenumber_cm⁻¹": 620, "quartiles_cm⁻¹": [280, 560, 870]}, {"axis": "0.47 0.88 0.04", "force_constant_eV/Å²": 36.0, "own_wavenumber_cm⁻¹": 592, "quartiles_cm⁻¹": [270, 550, 790]}, {"axis": "-0.02 -0.03 1.00", "force_constant_eV/Å²": 29.3, "own_wavenumber_cm⁻¹": 534, "quartiles_cm⁻¹": [260, 490, 710]}]}, {"atom": "N#1", "neighbours_Å": {"Si#2": 1.708, "La#6": 2.492, "La#7": 2.5, "La#8": 2.638, "O#5": 2.658, "O#4": 2.918, "O#3": 2.918}, "principal_axes": [{"axis": "-0.84 0.49 0.22", "force_constant_eV/Å²": 29.4, "own_wavenumber_cm⁻¹": 756, "quartiles_cm⁻¹": [560, 870, 870]}, {"axis": "0.51 0.86 0.04", "force_constant_eV/Å²": 8.18, "own_wavenumber_cm⁻¹": 399, "quartiles_cm⁻¹": [270, 380, 490]}, {"axis": "0.17 -0.15 0.97", "force_constant_eV/Å²": 6.88, "own_wavenumber_cm⁻¹": 366, "quartiles_cm⁻¹": [240, 300, 490]}]}], "bonds_by_method_Å": {"mean from Si#2 to O#3, O#4 and O#5": {"r²SCAN": 1.686, "HSE06": 1.682, "PBEsol": 1.697, "RPBE": 1.7}, "N#1–Si#2": {"r²SCAN": 1.708, "HSE06": 1.707, "PBEsol": 1.719, "RPBE": 1.719}}, "host_crystal": {"primitive_cell_Å": ["3.9352 0.0000 0.0000", "-1.9676 3.4080 0.0000", "0.0000 0.0000 6.1270"], "supercell_matrices": {"70 sites": [[2, -1, 0], [-1, -3, -1], [1, 3, -1]]}}, "run_times": ["r²SCAN relaxation, force constants and local modes, in VASP, in the small cell (70 atoms): 13,087 s on 16 vCPUs (AMD EPYC).", "HSE06 relaxation and displacements, in VASP, in the small cell (70 atoms): 8,793 s on 32 vCPUs (Intel Xeon).", "PBEsol relaxation and displacements, in VASP, in the small cell (70 atoms): 2,603 s on 16 vCPUs (AMD EPYC).", "RPBE relaxation and displacements, in VASP, in the small cell (70 atoms): 2,096 s on 16 vCPUs (AMD EPYC).", "r²SCAN single point at another spin, in VASP, in the small cell (70 atoms): 350 s on 16 vCPUs (AMD EPYC)."]}